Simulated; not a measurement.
{"formula": "Sr7Al10", "space_group": "R-3m", "property": "orbital make-up of the electronic states", "method": {"name": "r²SCAN, with Löwdin's projections of the states", "program": "our DFT code", "known_error": "In our tests on 61 crystals, our DFT code and VASP agreed within 0.05 eV on a centre and 1 point on a share nine times in ten, but another choice of orbitals often changes a share by 10 to 60% of itself, and typically moves a centre by 0.1 eV, or by 0.3 for an early metal's d and 0.7 for a metal's p."}, "notes": ["Our DFT code projects the states on free atoms' orbitals, made orthogonal by Löwdin's method, and our own script averages over energy, so counts and shares are approximate.", "A shell's centre is the mean energy of the middle 80% of its filled states, over all its element's atoms, and its marks are the means around their 10% and 90% points. Its count includes its share of the bonds, so a formally empty shell has one too.", "Energies are from the Fermi level, and states are counted down to −17 eV. A shell may have gaps between its marks, so its centre is a mean and needn't be a level. Weight in a distant band can pull a mark far out, and the centre too.", "Densities of states are of both spins, and are converged to about 5%, except beside narrow peaks and in dips. Those at the Fermi level are averaged over about 0.1 eV, so beside a steep edge they take in its tail.", "The rest of the states lies in shells that aren't named, such as most elements' outer s, or in no orbital, as between the atoms. Most metals' empty p shells aren't projected on, so their neighbours' counts and shares take in part of that weight.", "The empty d shell of Sr is projected on for the shares, and not for the counts.", "The d shell of Sr is wide enough to take in part of the neighbours' states, so its weight at the Fermi level can be too high."], "structure": {"cell": {"a": 5.84, "c": 47.694}, "sites": [["Sr", "3a", 0, 0, 0], ["Sr", "6c", 0, 0, 0.1417], ["Sr", "6c", 0, 0, 0.3711], ["Sr", "6c", 0, 0, 0.4472], ["Al", "6c", 0, 0, 0.2128], ["Al", "6c", 0, 0, 0.3013], ["Al", "18h", 0.1615, 0.8385, 0.9242]], "relaxed_in": "r²SCAN", "starting_structure": "a guess, made by putting other elements into another crystal's structure, and relaxing or resizing it with learned potentials"}, "values": {"filled_shells": {"Al 3p": {"electrons_per_atom": 2.6, "centre_eV": -2.28, "lower_mark_eV": -5.9, "upper_mark_eV": -0.6}}, "states_at_the_fermi_level_per_eV_per_atom": 0.32, "mean_states_per_eV_per_atom_in_ranges_from_the_fermi_level": {"−1.5 to 0 eV": 0.57, "−0.3 to 0 eV": 0.34, "0 to 0.3 eV": 0.33, "0 to 1.5 eV": 0.49}, "shares_at_the_fermi_level_percent": {"Sr 4d": 47, "Al 3p": 39, "the rest": 13}, "states_at_the_fermi_level_per_eV_per_atom_of_its_element": {"Sr 4d": 0.37, "Al 3p": 0.22}}, "ground_state": {"method": "r²SCAN", "program": "our DFT code", "energy_above_hull_meV_per_atom": 0, "magnetic_order": "none"}, "notes_on_the_results": {"notes": ["Within 1.5 eV of the Fermi level the density of states, per eV and atom and averaged over about 0.1 eV, is highest (0.86) at −1.15 eV. It stays above half of that from −1.68 to −0.88 eV, which reaches beyond those 1.5 eV. Within 1.5 eV of the Fermi level it is lowest (0.28) at −0.10 eV."]}, "run_times": {"this_property": ["Our DFT code, r²SCAN single point with density of states, 2 runs (17 atoms, 7×7×7 k-mesh, 13×13×13 k-mesh for the density of states): 53 to 68 s each on 16 vCPUs (AMD EPYC).", "Of these, the runs added for the analysis of the shells (methods run: r²SCAN) used 14 vCPU-minutes.", "Of these, the runs added for the analysis of the Fermi level (methods run: r²SCAN) used 18 vCPU-minutes.", "A calculation may also rest on runs that weren't added for it."]}}